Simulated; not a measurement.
{"formula": "Sr(AsF6)F", "space_group": "P-1", "property": "Bader charges", "method": {"name": "r²SCAN, with Bader's analysis of the density", "program": "our DFT code", "known_error": "In our tests on over 100 crystals, our DFT code's and VASP's mean charges of an element differed by 0.01 e in the median, and by about 0.3 e at most, in perchlorates, where our DFT code's match a calculation with all the electrons."}, "notes": ["Sites are numbered by element in the order of the structure's list, and are given only where an element's atoms differ by 0.05 e or more.", "A Bader charge is not an oxidation state: in a salt it's usually smaller, and in an alloy it also counts how the atoms share the space.", "Our own script averages the atoms' charges, and gives any maximum of the density on a bond between two like atoms of a non-metal or metalloid to those atoms.", "The remaining notes are on the crystal's structure and ground state.", "The gap of a halide in r²SCAN is typically 25 to 35% too narrow, by our tests."], "caution": "The crystal's structure or ground state is in some doubt; see the notes after the results.", "structure": {"cell": {"a": 4.654, "b": 7.202, "c": 7.759, "alpha": 104.43, "beta": 84.95, "gamma": 98.4}, "sites": [["Sr", "2i", 0.2399, 0.3203, 0.337], ["As", "2i", 0.3333, 0.1844, 0.8161], ["F", "2i", 0.1051, -0.0289, 0.8239], ["F", "2i", 0.1914, 0.1811, 0.6139], ["F", "2i", 0.0735, 0.3196, 0.9322], ["F", "2i", 0.2549, 0.6012, 0.5863], ["F", "2i", 0.433, 0.6076, 0.2], ["F", "2i", 0.5272, 0.8094, 0.9808], ["F", "2i", 0.4057, -0.0434, 0.2968]], "relaxed_in": "r²SCAN", "starting_structure": "a guess, made by putting other elements into another crystal's structure, and relaxing or resizing it with learned potentials"}, "values": {"mean_charges_e": {"Sr": 1.76, "As": 3.29, "F": -0.72}, "charges_of_unlike_sites_e": {"F1": -0.71, "F2": -0.71, "F3": -0.68, "F4": -0.85, "F5": -0.71, "F6": -0.7, "F7": -0.7}, "mean_basin_volumes_Å3": {"Sr": 17.0, "As": 5.0, "F": 14.6}}, "ground_state": {"method": "r²SCAN", "program": "our DFT code", "energy_above_hull_meV_per_atom": 0, "magnetic_order": "none"}, "notes_on_the_results": {"notes": ["The remaining notes are on the crystal's structure and ground state.", "The crystal's relaxation moved far from the starting structure."]}, "run_times": {"this_property": ["Our DFT code, r²SCAN single point with Bader charges (18 atoms, 160 k-points): 15 s on 16 vCPUs (AMD EPYC)."]}}